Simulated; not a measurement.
{"material": "P6₃mc CdS(10-10) on Pnma TcP₃(100)", "family": "junctions of semiconductors and insulators", "design": {"substrate": "TcP3", "film": "CdS", "fit": 1}, "method": "One abrupt interface between two stoichiometric slabs in vacuum, at 0 K, with the film strained to the substrate. Indices are on the axes of each space group's standard setting. Each crystal was relaxed beforehand in r²SCAN+rVV10 in VASP. The learned potential PET-MAD ranked its faces and endings, and with D3 chose the arrangement, and but for magnetic metals and some other magnets set the film's thinning and inner displacements and each slab's far face, which DFT holds as they are. r²SCAN+rVV10 in our DFT code (PAW, 480 eV, dipole correction) relaxed up to 6 Å on each side of the interface, and the same atoms of each slab alone, for up to three pairs of endings. The values are those of the pair with the highest work of separation less the cost of its two cuts, which is the potential's less what the bare slabs gain in DFT. Band edges are those of the unstrained bulk crystals in HSE06, plus any spin–orbit shift from r²SCAN in VASP, lined up by the atoms' potentials in each slab's middle, and followed to the interface along any field there.", "check_against_measurements": {"summary": "The valence offsets were compared with published measurements on 103 pairs, whatever face was measured, and the conduction offsets on 40, many of them derived from measured gaps. They were 0.91 and 0.93 eV off (root mean square). Half of the valence offsets were within 0.38 eV, but 19 missed by over 1 eV, and the worst by 3.9 eV. Sorted afterwards, those with a face that is said to be made neutral by a partly filled plane, or with a warning of a field, did no better than predicting no change, and those with a gap of over 6 eV were about 1.2 eV off. The work and the dipole are unchecked. About a fifth of the library was added after this comparison: most of its magnets, ordered alloys and semimetals, every crystal of over 24 atoms, and those with Pr, Nd or a noble gas.", "properties": {"valence offset": {"bar": "missed, with a mean error in a change of 0.92 eV, against a bar of 0.35 and 1.76 for predicting no change", "least_change_taken_as_resolved": "0.95 eV"}, "conduction offset": {"bar": "missed, with a mean error in a change of 0.70 eV, against a bar of 0.35 and 1.42 for predicting no change", "least_change_taken_as_resolved": "0.95 eV"}}}, "warnings": ["Nothing tests how far the two crystals would react in time, or whether this interface could be grown. Other faces, endings or oxygen contents can give very different values."], "substrate": {"formula": "TcP3", "space_group": "Pnma", "lattice_lengths_A": [15.343, 3.106, 5.129], "face": "(100)", "cells_in_the_ending": 1, "outer_planes_before_relaxing": "P, Tc at 0.9 Å, P at 1.4 Å, P at 3.0 Å", "on_the_relaxed_bare_face": "each element's outermost atom lies at a depth of 0.0 Å for P and 1.0 Å for Tc", "hse06_gap_eV": 0.95, "r2scan_rvv10_gap_without_spin_orbit_coupling_eV": 0.52, "spin_orbit_coupling_included": true, "bare_ionisation_energy_eV": 5.56, "bare_electron_affinity_eV": 4.61}, "film": {"formula": "CdS", "space_group": "P6_3mc", "lattice_lengths_A": [4.149, 4.149, 6.761], "face": "(10-10)", "cells_in_the_ending": 1, "outer_planes_before_relaxing": "CdS, CdS at 1.2 Å", "on_the_relaxed_bare_face": "each element's outermost atom lies at a depth of 0.0 Å for S and 0.8 Å for Cd", "note": "The lattice lengths are the unstrained crystal's, and the bare levels the strained film's.", "hse06_gap_eV": 2.19, "r2scan_rvv10_gap_without_spin_orbit_coupling_eV": 1.59, "spin_orbit_coupling_included": true, "bare_ionisation_energy_eV": 6.74, "bare_electron_affinity_eV": 4.55}, "fit": "4 cells of CdS(10-10) on 7 of TcP₃(100), with [2-423] along [03-1], in 111.5 Å² and 264 atoms; the film is strained by +0.2% and −0.8% in the plane and +0.5% along its normal", "values": {"valence_offset_eV": -1.31, "conduction_offset_eV": -0.07, "work_of_separation_J_per_m2": 0.7, "shortest_distance_across_A": 2.13, "interface_dipole_eV": -0.12, "alignment": "between types I and II, as the two conduction edges are nearly level"}, "standard_errors": {}, "definitions": {"valence_offset_eV": "The film's valence edge less the substrate's.", "conduction_offset_eV": "The film's conduction edge less the substrate's.", "work_of_separation_J_per_m2": "The energy to part the interface into two relaxed slabs, with the film still strained.", "shortest_distance_across_A": "The shortest distance between an atom of the substrate and one of the film.", "interface_dipole_eV": "How far joining raises the film's levels against the substrate's, from where a common vacuum level puts them."}, "search": ["the learned potential PET-MAD, with D3's dispersion, relaxed 32 placings, and has a work of separation of 0.89 J/m² for this one", "TcP₃ ends, before relaxing and in one cell of its face, in P, Tc at 0.9 Å, P at 1.4 Å, P at 3.0 Å", "CdS ends, before relaxing and in one cell of its face, in CdS, CdS at 1.2 Å"], "other_endings": [], "bonding": "shortest distance across 2.13 Å (S–P, the film's atom first); contacts within 1.17 times their covalent radii and 0.7 Å of both atoms' shortest: S–P 1.8 per nm² at 2.13–2.18 Å, Cd–P 3.6 per nm² at 2.51–2.79 Å, S–Tc 1.8 per nm² at 2.61–2.69 Å, Cd–Tc 0.9 per nm² at 2.75 Å", "structure": {"cell_A": [[-9.317, 5.129, 0.0], [-3.106, -10.259, 0.0], [0.0, 0.0, 56.0]], "symbols": "P Tc P P P P Tc P P Tc P P P P Tc P P Tc P P P P Tc P P Tc P P P P Tc P P Tc P P P P Tc P P Tc P P P P Tc P P Tc P P P P Tc P P Tc P P P P Tc P P Tc P P P P Tc P P Tc P P P P Tc P P Tc P P P P Tc P P Tc P P P P Tc P P Tc P P P P Tc P P Tc P P P P Tc P P Tc P P P P Tc P P Tc P P P P Tc P P Tc P P P P Tc P P Tc P P P P Tc P P Tc P P P P Tc P P Tc P P P P Tc P P Tc P P P P Tc P Cd S Cd S Cd S Cd S Cd S Cd S Cd S Cd S Cd S Cd S Cd S Cd S Cd S Cd S Cd S Cd S Cd S Cd S Cd S Cd S Cd S Cd S Cd S Cd S Cd S Cd S Cd S Cd S Cd S Cd S Cd S Cd S Cd S Cd S Cd S Cd S Cd S Cd S Cd S Cd S Cd S Cd S Cd S Cd S Cd S Cd S Cd S Cd S", "substrate_atoms": 168, "positions_from_the_learned_potential_A": [[-7.0, -2.68, 6.6], [-8.55, -4.25, 7.5], [-7.0, -0.88, 7.82], [-8.54, -3.27, 9.49], [-6.99, -1.76, 9.86], [-8.54, -4.21, 11.49], [-6.99, -0.77, 11.98], [-8.54, -2.45, 12.84], [-6.99, -5.02, 14.17], [-8.54, -3.33, 15.04], [-6.99, -1.64, 15.53], [-8.54, -4.38, 17.15], [-6.99, -0.75, 17.54], [-8.54, -3.48, 19.16], [-6.99, -1.8, 19.65], [-8.54, -0.11, 20.52], [-6.99, -2.68, 21.85], [-8.54, -4.36, 22.71], [-6.99, -0.91, 23.21], [-8.56, -3.33, 24.8], [-7.03, -1.82, 25.26], [-8.58, -4.35, 26.74], [-7.29, -0.93, 27.3], [-8.73, -2.59, 28.03], [-7.0, 2.45, 6.6], [-8.55, 0.88, 7.5], [-10.1, -6.01, 7.82], [-8.54, 1.86, 9.49], [-6.99, 3.37, 9.86], [-8.54, 0.92, 11.49], [-10.09, -5.89, 11.98], [-8.54, 2.68, 12.84], [-6.99, 0.11, 14.17], [-8.54, 1.8, 15.04], [-6.99, 3.48, 15.53], [-8.54, 0.75, 17.15], [-10.09, -5.88, 17.54], [-8.54, 1.64, 19.16], [-6.99, 3.33, 19.65], [-11.65, -5.24, 20.52], [-6.99, 2.45, 21.85], [-8.54, 0.77, 22.71], [-10.08, -6.06, 23.21], [-8.57, 1.75, 24.79], [-6.96, 3.18, 25.21], [-8.65, 0.82, 26.77], [-10.09, -6.06, 27.16], [-8.53, 2.59, 28.01], [-3.89, -2.68, 6.6], [-5.44, -4.25, 7.5], [-3.89, -0.88, 7.82], [-5.44, -3.27, 9.49], [-3.88, -1.76, 9.86], [-5.43, -4.21, 11.49], [-3.88, -0.77, 11.98], [-5.43, -2.45, 12.84], [-3.88, -5.02, 14.17], [-5.43, -3.33, 15.04], [-3.88, -1.64, 15.53], [-5.43, -4.38, 17.15], [-3.88, -0.75, 17.54], [-5.43, -3.48, 19.16], [-3.88, -1.8, 19.65], [-5.43, -0.11, 20.52], [-3.88, -2.68, 21.85], [-5.43, -4.36, 22.71], [-3.87, -0.92, 23.2], [-5.42, -3.29, 24.85], [-3.81, -1.78, 25.24], [-5.42, -4.23, 26.85], [-3.54, -0.87, 27.34], [-5.41, -2.29, 27.85], [-7.0, -7.81, 6.6], [-5.44, 0.88, 7.5], [-7.0, -6.01, 7.82], [-5.44, 1.86, 9.49], [-6.99, -6.89, 9.86], [-5.43, 0.92, 11.49], [-6.99, -5.89, 11.98], [-5.43, 2.68, 12.84], [-3.88, 0.11, 14.17], [-5.43, 1.8, 15.04], [-6.99, -6.77, 15.53], [-5.43, 0.75, 17.15], [-6.99, -5.88, 17.54], [-5.43, 1.64, 19.16], [-6.99, -6.93, 19.65], [-8.54, -5.24, 20.52], [-6.99, -7.81, 21.85], [-5.43, 0.77, 22.71], [-7.0, -6.06, 23.2], [-5.42, 1.63, 24.95], [-7.0, -7.05, 25.21], [-5.43, 0.57, 27.07], [-6.97, -6.01, 27.15], [-5.38, 2.69, 28.02], [-10.11, 2.45, 6.6], [-2.34, -4.25, 7.5], [-0.79, -0.88, 7.82], [-2.33, -3.27, 9.49], [-0.78, -1.76, 9.86], [-2.33, -4.21, 11.49], [-0.78, -0.77, 11.98], [-2.33, -2.45, 12.84], [-10.09, 0.11, 14.17], [-2.33, -3.33, 15.04], [-0.78, -1.64, 15.53], [-2.33, -4.38, 17.15], [-0.78, -0.75, 17.54], [-2.33, -3.48, 19.16], [-0.78, -1.8, 19.65], [-2.33, -0.11, 20.52], [-10.09, 2.45, 21.85], [-2.33, -4.36, 22.71], [-0.77, -0.92, 23.18], [-2.32, -3.34, 24.8], [-0.75, -1.83, 25.18], [-2.35, -4.28, 26.79], [-0.66, -0.87, 27.17], [-2.16, -2.56, 28.1], [-3.89, -7.81, 6.6], [-2.34, 0.88, 7.5], [-3.89, -6.01, 7.82], [-5.44, -8.4, 9.49], [-3.88, -6.89, 9.86], [-2.33, 0.92, 11.49], [-3.88, -5.89, 11.98], [-5.43, -7.58, 12.84], [-0.78, 0.11, 14.17], [-5.43, -8.46, 15.04], [-3.88, -6.77, 15.53], [-2.33, 0.75, 17.15], [-3.88, -5.88, 17.54], [-5.43, -8.61, 19.16], [-3.88, -6.93, 19.65], [-5.43, -5.24, 20.52], [-3.88, -7.81, 21.85], [-2.33, 0.77, 22.71], [-3.89, -6.05, 23.17], [-5.4, -8.5, 24.82], [-3.9, -6.94, 25.16], [-2.22, 0.91, 26.87], [-3.9, -5.98, 27.15], [-5.42, -7.54, 28.14], [-10.11, -2.68, 6.6], [-11.66, -4.25, 7.5], [-10.1, -0.88, 7.82], [-11.65, -3.27, 9.49], [-10.1, -1.76, 9.86], [-11.65, -4.21, 11.49], [-10.09, -0.77, 11.98], [-2.33, -7.58, 12.84], [-10.09, -5.02, 14.17], [-11.65, -3.33, 15.04], [-10.09, -1.64, 15.53], [-11.65, -4.38, 17.15], [-10.09, -0.75, 17.54], [-11.65, -3.48, 19.16], [-10.09, -1.8, 19.65], [-2.33, -5.24, 20.52], [-10.09, -2.68, 21.85], [-11.65, -4.36, 22.71], [-10.09, -0.91, 23.2], [-11.65, -3.31, 24.74], [-10.12, -1.83, 25.23], [-11.63, -4.31, 26.66], [-10.2, -0.9, 27.33], [-2.48, -7.7, 27.97], [-6.69, -6.97, 48.64], [-7.69, 1.6, 49.4], [-7.88, 3.76, 48.15], [-8.6, -5.51, 47.99], [-3.19, 1.2, 45.57], [-7.06, -0.39, 45.68], [-7.13, 1.82, 44.44], [-7.88, -7.46, 44.44], [-7.13, -7.16, 42.04], [-7.88, 1.52, 42.04], [-7.91, 3.74, 40.83], [-8.66, -5.54, 40.83], [-3.25, 1.17, 38.43], [-7.11, -0.41, 38.43], [-7.13, 1.82, 37.22], [-7.88, -7.46, 37.22], [-7.13, -7.16, 34.82], [-7.88, 1.52, 34.82], [-7.89, 3.76, 33.63], [-8.63, -5.53, 33.51], [-3.12, 1.45, 31.11], [-7.22, -0.49, 31.45], [-7.96, 1.55, 30.24], [-5.34, 2.54, 30.16], [-8.24, -3.13, 48.64], [-3.03, -9.94, 49.4], [-3.22, -7.78, 48.15], [-10.15, -1.66, 47.99], [-7.85, -5.21, 45.57], [-8.61, 3.46, 45.68], [-11.79, -4.6, 44.44], [-9.43, -3.61, 44.44], [-8.68, -3.32, 42.04], [-3.22, -10.02, 42.04], [-3.25, -7.8, 40.83], [-10.21, -1.69, 40.83], [-7.9, -5.24, 38.43], [-8.66, 3.44, 38.43], [-11.79, -4.6, 37.22], [-9.43, -3.61, 37.22], [-8.68, -3.32, 34.82], [-3.22, -10.02, 34.82], [-3.29, -7.82, 33.69], [-10.26, -1.73, 33.72], [-7.74, -5.39, 31.12], [-8.91, 3.67, 31.33], [-12.05, -4.58, 29.74], [-9.21, -3.68, 29.86], [-2.03, -0.56, 48.64], [-6.14, -2.25, 49.4], [-6.32, -0.09, 48.15], [-3.94, 0.9, 47.99], [-1.64, -2.65, 45.57], [-5.51, -4.24, 45.68], [-5.58, -2.03, 44.44], [-3.22, -1.05, 44.44], [-2.47, -0.75, 42.04], [-6.33, -2.33, 42.04], [-6.35, -0.11, 40.83], [-4.0, 0.88, 40.83], [-1.69, -2.68, 38.43], [-5.55, -4.25, 38.43], [-5.58, -2.03, 37.22], [-3.22, -1.05, 37.22], [-2.47, -0.75, 34.82], [-6.33, -2.33, 34.82], [-6.23, -0.04, 33.74], [-3.92, 0.92, 33.54], [-1.9, -2.56, 30.89], [-5.45, -4.36, 31.28], [-5.65, -2.03, 30.33], [-3.46, -0.69, 29.91], [-9.8, 0.72, 48.64], [-4.58, -6.1, 49.4], [-4.77, -3.94, 48.15], [-2.39, -2.94, 47.99], [-9.4, -1.36, 45.57], [-3.95, -8.09, 45.68], [-4.02, -5.88, 44.44], [-1.67, -4.9, 44.44], [-10.23, 0.53, 42.04], [-4.78, -6.18, 42.04], [-4.8, -3.96, 40.83], [-2.45, -2.97, 40.83], [-9.46, -1.39, 38.43], [-4.0, -8.1, 38.43], [-4.02, -5.88, 37.22], [-1.67, -4.9, 37.22], [-10.23, 0.53, 34.82], [-4.78, -6.18, 34.82], [-4.71, -3.92, 33.7], [-2.39, -2.96, 33.45], [-9.51, -1.62, 31.38], [-3.88, -7.99, 31.29], [-3.75, -5.76, 30.02], [-10.57, 0.02, 29.84]], "relaxed_positions_A": [[-7.0, -2.68, 6.6], [-8.55, -4.25, 7.5], [-7.0, -0.88, 7.82], [-8.54, -3.27, 9.49], [-6.99, -1.76, 9.86], [-8.54, -4.21, 11.49], [-6.99, -0.77, 11.98], [-8.54, -2.45, 12.84], [-6.99, -5.02, 14.17], [-8.54, -3.33, 15.04], [-6.99, -1.64, 15.53], [-8.54, -4.38, 17.15], [-6.99, -0.75, 17.54], [-8.54, -3.48, 19.16], [-6.99, -1.8, 19.65], [-8.54, -0.11, 20.52], [-6.99, -2.68, 21.85], [-8.54, -4.36, 22.71], [-6.99, -0.91, 23.21], [-8.56, -3.31, 24.79], [-7.02, -1.81, 25.25], [-8.56, -4.31, 26.73], [-7.34, -0.88, 27.26], [-8.73, -2.56, 28.02], [-7.0, 2.45, 6.6], [-8.55, 0.88, 7.5], [-10.1, -6.01, 7.82], [-8.54, 1.86, 9.49], [-6.99, 3.37, 9.86], [-8.54, 0.92, 11.49], [-10.09, -5.89, 11.98], [-8.54, 2.68, 12.84], [-6.99, 0.11, 14.17], [-8.54, 1.8, 15.04], [-6.99, 3.48, 15.53], [-8.54, 0.75, 17.15], [-10.09, -5.88, 17.54], [-8.54, 1.64, 19.16], [-6.99, 3.33, 19.65], [-11.65, -5.24, 20.52], [-6.99, 2.45, 21.85], [-8.54, 0.77, 22.71], [-10.09, -6.06, 23.21], [-8.58, 1.78, 24.78], [-6.97, 3.22, 25.21], [-8.69, 0.87, 26.76], [-10.08, -6.01, 27.18], [-8.53, 2.63, 28.02], [-3.89, -2.68, 6.6], [-5.44, -4.25, 7.5], [-3.89, -0.88, 7.82], [-5.44, -3.27, 9.49], [-3.88, -1.76, 9.86], [-5.43, -4.21, 11.49], [-3.88, -0.77, 11.98], [-5.43, -2.45, 12.84], [-3.88, -5.02, 14.17], [-5.43, -3.33, 15.04], [-3.88, -1.64, 15.53], [-5.43, -4.38, 17.15], [-3.88, -0.75, 17.54], [-5.43, -3.48, 19.16], [-3.88, -1.8, 19.65], [-5.43, -0.11, 20.52], [-3.88, -2.68, 21.85], [-5.43, -4.36, 22.71], [-3.88, -0.92, 23.21], [-5.43, -3.3, 24.87], [-3.83, -1.79, 25.26], [-5.41, -4.15, 26.92], [-3.56, -0.84, 27.34], [-5.49, -2.21, 27.99], [-7.0, -7.81, 6.6], [-5.44, 0.88, 7.5], [-7.0, -6.01, 7.82], [-5.44, 1.86, 9.49], [-6.99, -6.89, 9.86], [-5.43, 0.92, 11.49], [-6.99, -5.89, 11.98], [-5.43, 2.68, 12.84], [-3.88, 0.11, 14.17], [-5.43, 1.8, 15.04], [-6.99, -6.77, 15.53], [-5.43, 0.75, 17.15], [-6.99, -5.88, 17.54], [-5.43, 1.64, 19.16], [-6.99, -6.93, 19.65], [-8.54, -5.24, 20.52], [-6.99, -7.81, 21.85], [-5.43, 0.77, 22.71], [-6.99, -6.05, 23.21], [-5.42, 1.69, 24.94], [-6.99, -7.0, 25.22], [-5.44, 0.62, 27.01], [-6.99, -5.97, 27.2], [-5.39, 2.71, 28.05], [-10.11, 2.45, 6.6], [-2.34, -4.25, 7.5], [-0.79, -0.88, 7.82], [-2.33, -3.27, 9.49], [-0.78, -1.76, 9.86], [-2.33, -4.21, 11.49], [-0.78, -0.77, 11.98], [-2.33, -2.45, 12.84], [-10.09, 0.11, 14.17], [-2.33, -3.33, 15.04], [-0.78, -1.64, 15.53], [-2.33, -4.38, 17.15], [-0.78, -0.75, 17.54], [-2.33, -3.48, 19.16], [-0.78, -1.8, 19.65], [-2.33, -0.11, 20.52], [-10.09, 2.45, 21.85], [-2.33, -4.36, 22.71], [-0.78, -0.91, 23.19], [-2.34, -3.34, 24.82], [-0.77, -1.81, 25.2], [-2.37, -4.24, 26.84], [-0.67, -0.85, 27.21], [-2.22, -2.53, 28.15], [-3.89, -7.81, 6.6], [-2.34, 0.88, 7.5], [-3.89, -6.01, 7.82], [-5.44, -8.4, 9.49], [-3.88, -6.89, 9.86], [-2.33, 0.92, 11.49], [-3.88, -5.89, 11.98], [-5.43, -7.58, 12.84], [-0.78, 0.11, 14.17], [-5.43, -8.46, 15.04], [-3.88, -6.77, 15.53], [-2.33, 0.75, 17.15], [-3.88, -5.88, 17.54], [-5.43, -8.61, 19.16], [-3.88, -6.93, 19.65], [-5.43, -5.24, 20.52], [-3.88, -7.81, 21.85], [-2.33, 0.77, 22.71], [-3.89, -6.05, 23.17], [-5.4, -8.47, 24.82], [-3.89, -6.92, 25.16], [-2.26, 0.95, 26.86], [-3.92, -5.93, 27.2], [-5.42, -7.55, 28.21], [-10.11, -2.68, 6.6], [-11.66, -4.25, 7.5], [-10.1, -0.88, 7.82], [-11.65, -3.27, 9.49], [-10.1, -1.76, 9.86], [-11.65, -4.21, 11.49], [-10.09, -0.77, 11.98], [-2.33, -7.58, 12.84], [-10.09, -5.02, 14.17], [-11.65, -3.33, 15.04], [-10.09, -1.64, 15.53], [-11.65, -4.38, 17.15], [-10.09, -0.75, 17.54], [-11.65, -3.48, 19.16], [-10.09, -1.8, 19.65], [-2.33, -5.24, 20.52], [-10.09, -2.68, 21.85], [-11.65, -4.36, 22.71], [-10.09, -0.91, 23.22], [-11.66, -3.31, 24.76], [-10.13, -1.82, 25.23], [-11.66, -4.26, 26.71], [-10.21, -0.88, 27.36], [-2.49, -7.66, 28.05], [-6.65, -6.83, 48.72], [-7.65, 1.74, 49.48], [-7.84, 3.91, 48.23], [-8.56, -5.36, 48.07], [-3.15, 1.35, 45.65], [-7.02, -0.25, 45.76], [-7.09, 1.96, 44.52], [-7.85, -7.31, 44.52], [-7.09, -7.02, 42.12], [-7.85, 1.66, 42.12], [-7.87, 3.89, 40.91], [-8.62, -5.39, 40.91], [-3.21, 1.32, 38.51], [-7.07, -0.26, 38.51], [-7.09, 1.96, 37.3], [-7.85, -7.31, 37.3], [-7.09, -7.02, 34.9], [-7.85, 1.66, 34.9], [-7.91, 3.89, 33.65], [-8.64, -5.41, 33.6], [-3.05, 1.6, 31.06], [-7.18, -0.34, 31.52], [-8.1, 1.64, 30.3], [-5.38, 2.65, 30.18], [-8.21, -2.98, 48.72], [-3.0, -9.8, 49.48], [-3.18, -7.64, 48.23], [-10.12, -1.51, 48.07], [-7.81, -5.06, 45.65], [-8.58, 3.6, 45.76], [-11.75, -4.45, 44.52], [-9.4, -3.47, 44.52], [-8.65, -3.17, 42.12], [-3.19, -9.88, 42.12], [-3.21, -7.66, 40.91], [-10.18, -1.54, 40.91], [-7.87, -5.09, 38.51], [-8.62, 3.59, 38.51], [-11.75, -4.45, 37.3], [-9.4, -3.47, 37.3], [-8.65, -3.17, 34.9], [-3.19, -9.88, 34.9], [-3.23, -7.67, 33.8], [-10.21, -1.59, 33.79], [-7.67, -5.36, 31.25], [-8.9, 3.9, 31.32], [-11.83, -4.13, 30.11], [-9.06, -3.59, 29.92], [-2.0, -0.42, 48.72], [-6.1, -2.1, 49.48], [-6.29, 0.06, 48.23], [-3.9, 1.05, 48.07], [-1.6, -2.5, 45.65], [-5.47, -4.09, 45.76], [-5.54, -1.89, 44.52], [-3.19, -0.9, 44.52], [-2.43, -0.61, 42.12], [-6.29, -2.18, 42.12], [-6.32, 0.04, 40.91], [-3.96, 1.02, 40.91], [-1.66, -2.53, 38.51], [-5.52, -4.11, 38.51], [-5.54, -1.89, 37.3], [-3.19, -0.9, 37.3], [-2.43, -0.61, 34.9], [-6.29, -2.18, 34.9], [-6.17, 0.11, 33.79], [-3.86, 1.08, 33.58], [-1.91, -2.36, 30.93], [-5.44, -4.25, 31.47], [-5.57, -1.94, 30.48], [-3.46, -0.54, 29.94], [-9.76, 0.87, 48.72], [-4.55, -5.95, 49.48], [-4.73, -3.79, 48.23], [-2.35, -2.8, 48.07], [-9.37, -1.22, 45.65], [-3.92, -7.94, 45.76], [-3.99, -5.73, 44.52], [-1.64, -4.75, 44.52], [-10.2, 0.68, 42.12], [-4.74, -6.03, 42.12], [-4.76, -3.81, 40.91], [-2.41, -2.83, 40.91], [-9.42, -1.25, 38.51], [-3.96, -7.95, 38.51], [-3.99, -5.73, 37.3], [-1.64, -4.75, 37.3], [-10.2, 0.68, 34.9], [-4.74, -6.03, 34.9], [-4.64, -3.77, 33.81], [-2.33, -2.8, 33.51], [-9.43, -1.52, 31.44], [-3.92, -7.62, 31.44], [-3.78, -5.43, 29.9], [-10.45, 0.08, 29.86]], "largest_force_eV_per_A": 0.187}, "run_times": ["structure search with the learned potential PET-MAD and D3 (264 atoms): 289 s on 16 vCPUs (Intel Xeon).", "r²SCAN+rVV10 potentials and edges of a bulk crystal in our DFT code, 2 runs (4 to 16 atoms): 4 to 5 s each on 16 vCPUs (AMD EPYC, Intel Xeon).", "HSE06 band edges of a bulk crystal in our DFT code, 2 runs (4 to 16 atoms): 11 to 23 s each on 16 vCPUs (AMD EPYC, Intel Xeon).", "r²SCAN+rVV10 relaxation of a slab in our DFT code, 3 runs (96 to 264 atoms): 97 to 4,097 s each on 16 vCPUs (Intel Xeon).", "r²SCAN+rVV10 single point of a slab in our DFT code, 3 runs (96 to 264 atoms): 52 to 1,004 s each on 16 vCPUs (Intel Xeon)."]}